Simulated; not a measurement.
{"material": "amorphous Si₈₅Sc₁₅ oxide", "family": "silicate, aluminate and oxynitride glasses", "design": {"Al": 0, "Mg": 0, "Sr": 0, "La": 0, "Y": 0, "Sc": 15, "Ta": 0, "Ti": 0, "nitrogen": 0}, "nominal_atomic_percent": {"Si": 29.06, "Sc": 5.13, "O": 65.81}, "method": "One small cell of this glass, which a learned potential quenched from the melt. r²SCAN in the DFT code relaxed the atoms without spin, in a cell whose volume the potential had set, and HSE06 was run on the result. A gap lies between a cell's highest filled and lowest empty levels at Γ, so tail and defect states count. The formation energy is from the elements' crystals and O₂ and N₂ molecules, with no correction. The quench is many orders of magnitude faster than any real melt's, and the glass has no hydrogen or pores, so a deposited film may be denser or lighter. This composition may crystallise or unmix when it is really melted.", "check_against_measurements": "None of these values has been checked against measurements.", "atoms_in_the_cell": {"O": 52, "Sc": 4, "Si": 23}, "shows_crystalline_order": false, "formation_energy_ev_per_atom": -3.002, "r2scan_gap_ev": 4.494, "hse06_gap_ev": 5.887, "relaxation": {"converged": true, "steps": 9, "energy_change_ev": -0.108, "largest_force_left_ev_per_angstrom": 0.05}, "structure_from_the_learned_potential": {"cubic_cell_side_angstrom": 10.576, "positions_angstrom": {"O": [[5.973, 7.71, 6.229], [10.529, 3.945, 8.674], [4.992, 2.52, 7.294], [3.051, 10.207, 8.176], [4.776, 3.9, 3.914], [7.345, 10.021, 0.11], [1.837, 7.829, 4.367], [2.554, 3.54, 7.095], [9.223, 6.825, 3.895], [6.07, 1.676, 4.502], [10.084, 9.067, 9.114], [10.439, 3.499, 1.854], [6.687, 5.805, 3.954], [5.777, 0.275, 8.673], [6.324, 2.073, 10.316], [6.861, 10.209, 6.459], [10.342, 5.462, 0.167], [0.527, 1.009, 8.19], [8.336, 3.516, 0.285], [1.819, 5.419, 5.433], [9.722, 0.952, 1.283], [0.159, 3.327, 5.944], [1.469, 1.573, 2.414], [7.882, 8.796, 4.615], [3.962, 4.1, 9.266], [1.493, 0.215, 10.33], [4.227, 10.038, 10.563], [6.212, 7.563, 0.911], [4.101, 6.461, 10.367], [6.272, 2.842, 2.111], [8.393, 1.146, 8.982], [8.458, 2.315, 6.202], [10.372, 9.236, 3.65], [4.877, 8.455, 8.466], [3.221, 7.736, 6.456], [10.041, 6.521, 8.361], [4.115, 6.296, 4.616], [3.912, 1.541, 2.965], [2.025, 0.044, 4.414], [4.717, 5.884, 2.203], [6.136, 4.832, 0.311], [8.38, 8.142, 7.215], [4.415, 6.031, 7.79], [9.809, 1.942, 3.836], [2.114, 9.285, 2.222], [8.758, 4.316, 4.491], [8.462, 5.29, 2.052], [8.144, 7.633, 9.886], [2.921, 1.946, 9.055], [2.259, 2.806, 4.619], [1.908, 5.798, 9.076], [8.43, 8.529, 1.959]], "Sc": [[9.732, 2.413, 7.856], [2.877, 0.118, 1.2], [10.003, 0.168, 10.037], [6.459, 1.491, 6.406]], "Si": [[10.418, 1.943, 2.305], [9.425, 4.471, 1.043], [4.466, 9.904, 8.992], [0.317, 5.419, 9.192], [1.983, 0.671, 8.836], [3.529, 5.634, 9.114], [5.114, 5.467, 3.691], [7.285, 8.714, 6.139], [1.735, 3.833, 5.766], [4.67, 7.515, 7.181], [8.26, 5.57, 3.626], [1.433, 9.219, 3.663], [7.538, 8.434, 0.589], [6.735, 3.356, 0.628], [3.716, 3.004, 8.106], [5.343, 6.193, 0.767], [2.711, 6.799, 5.221], [9.167, 7.861, 8.615], [6.964, 0.718, 9.696], [2.433, 1.481, 3.749], [9.391, 2.955, 5.027], [8.984, 8.397, 3.505], [5.302, 2.464, 3.369]]}}, "structure_relaxed_by_dft": {"cubic_cell_side_angstrom": 10.576, "positions_angstrom": {"O": [[5.984, 7.703, 6.239], [10.484, 3.932, 8.681], [4.989, 2.453, 7.236], [3.035, 10.163, 8.217], [4.787, 3.92, 4.025], [7.389, 9.992, 0.099], [1.802, 7.846, 4.353], [2.557, 3.523, 7.09], [9.219, 6.835, 3.92], [6.133, 1.676, 4.43], [10.056, 9.077, 9.14], [10.434, 3.519, 1.894], [6.686, 5.823, 3.922], [5.744, 0.253, 8.751], [6.337, 2.048, 10.372], [6.839, 10.218, 6.498], [10.354, 5.445, 0.162], [0.534, 1.003, 8.186], [8.354, 3.494, 0.337], [1.884, 5.448, 5.447], [9.734, 0.965, 1.307], [0.156, 3.409, 5.952], [1.479, 1.575, 2.398], [7.88, 8.821, 4.655], [4.021, 4.069, 9.21], [1.477, 0.242, 10.337], [4.187, 9.96, 0.037], [6.187, 7.548, 0.906], [4.097, 6.426, 10.333], [6.208, 2.967, 2.111], [8.382, 1.149, 8.993], [8.489, 2.334, 6.196], [10.342, 9.258, 3.653], [4.886, 8.432, 8.472], [3.251, 7.784, 6.406], [10.06, 6.529, 8.373], [4.12, 6.386, 4.51], [3.912, 1.577, 3.006], [2.016, 0.068, 4.41], [4.741, 5.748, 2.14], [6.185, 4.842, 0.209], [8.352, 8.155, 7.268], [4.377, 6.029, 7.744], [9.865, 1.947, 3.867], [2.056, 9.291, 2.204], [8.737, 4.299, 4.44], [8.464, 5.333, 2.026], [8.171, 7.58, 9.936], [2.948, 1.919, 9.043], [2.235, 2.83, 4.616], [1.911, 5.725, 9.047], [8.39, 8.508, 1.995]], "Sc": [[9.743, 2.398, 7.853], [2.846, 0.11, 1.197], [9.985, 0.161, 10.059], [6.488, 1.503, 6.324]], "Si": [[10.428, 1.954, 2.32], [9.434, 4.477, 1.058], [4.444, 9.863, 9.036], [0.314, 5.405, 9.19], [1.985, 0.658, 8.841], [3.537, 5.592, 9.075], [5.117, 5.468, 3.667], [7.277, 8.728, 6.177], [1.748, 3.866, 5.772], [4.669, 7.516, 7.167], [8.255, 5.585, 3.603], [1.402, 9.248, 3.662], [7.532, 8.402, 0.603], [6.747, 3.376, 0.625], [3.738, 2.956, 8.074], [5.357, 6.16, 0.721], [2.732, 6.843, 5.188], [9.16, 7.852, 8.647], [6.963, 0.702, 9.715], [2.417, 1.509, 3.748], [9.416, 2.983, 5.024], [8.961, 8.401, 3.535], [5.3, 2.515, 3.386]]}}, "run_times": ["a learned potential's quench at 7 K/ps in LAMMPS, 4 melts to a run, 4 runs (398 to 400 atoms): 3,362 to 3,543 s each on 4 vCPUs (AMD EPYC).", "a learned potential's quench of 6 small cells in LAMMPS (79 atoms): 186 s on 4 vCPUs (AMD EPYC).", "r²SCAN relaxation, 6 runs (79 atoms): 48 to 94 s each on 16 vCPUs (Intel Xeon).", "r²SCAN single point, 6 runs (79 atoms): 8 to 13 s each on 16 vCPUs (Intel Xeon).", "HSE06 single point, 6 runs (79 atoms): 23 to 32 s each on 16 vCPUs (Intel Xeon)."]}